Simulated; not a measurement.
{"material": "P6₃/mmc Cr₂AlC(0001) on Pbcn CaNb₂O₆(100)", "family": "metals on semiconductors and insulators", "design": {"substrate": "CaNb2O6", "film": "Cr2AlC", "fit": 1}, "method": "One abrupt interface between two stoichiometric slabs in vacuum, at 0 K, with the film strained to the substrate. Indices are on the axes of each space group's standard setting. Each crystal was relaxed beforehand in r²SCAN+rVV10 in VASP. The learned potential PET-MAD ranked its faces and endings, and with D3 chose the arrangement, and but for magnetic metals and some other magnets set the film's thinning and inner displacements and each slab's far face, which DFT holds as they are. r²SCAN+rVV10 in our DFT code (PAW, 480 eV, dipole correction) relaxed up to 6 Å on each side of the interface, and the same atoms of each slab alone, for up to three pairs of endings. The values are those of the pair with the highest work of separation less the cost of its two cuts, which is the potential's less what the bare slabs gain in DFT. Band edges are those of the unstrained bulk crystals in HSE06, plus any spin–orbit shift from r²SCAN in VASP, lined up by the atoms' potentials in each slab's middle, and followed to the interface along any field there.", "check_against_measurements": {"summary": "The barriers were compared with published measurements on 249 pairs, whatever face was measured and with a pair's two barriers related by its measured gap, and were 0.45 eV off for electrons and 0.53 for holes (root mean square), with the largest misses on wide gaps. Their differences between two substrates under one metal beat predicting none, though for electrons only narrowly without the gaps of over 5 eV, but those between two metals on one substrate didn't: they were 0.44 eV off against 0.38, though 70% of those measured at 0.2 eV or more had the right sign. The works were compared with those of 62 pairs, mostly from liquid drops on ceramics or glass and then raised by 28% (the median by which the solid metals' calculated surface energies exceed their liquids' measured surface tensions), and were 0.76 J/m² too high on average, most of all on nitrides, SiC and diamond, and their differences were worse than predicting none (1.04 against 0.54 J/m²). The dipole is unchecked. Where two metals' barriers were calculated to differ by 0.65 eV or more, the measured difference was typically a third of that, so a ranking of metals is the calculation's, and may not hold in real contacts. The 25 electron barriers that were calculated at 0.6 eV or less, with 1.5 eV or more for holes, were 0.5 eV too low on average. About a fifth of the library was added after this comparison: most of its magnets, ordered alloys and semimetals, every crystal of over 24 atoms, and those with Pr, Nd or a noble gas. Eleven electron barriers with those metals, seven of them Cr's, were then 0.77 eV off, or 0.43 without Cr on BN, which was 2.2 eV too low. Three more were stopped unfinished.", "properties": {"electron barrier": {"bar": "missed, with an error in a change of substrate of 0.63 eV, against a bar of 0.40 and 1.31 for predicting no change", "least_change_taken_as_resolved": "0.65 eV"}, "hole barrier": {"bar": "missed, with an error in a change of substrate of 0.80 eV, against a bar of 0.40 and 1.71 for predicting no change", "least_change_taken_as_resolved": "0.8 eV"}}, "failed": {"a barrier's change between two metals on one substrate": "an error of 0.44 eV, against a bar of 0.40 and 0.38 for predicting no change", "work of separation": "an error in a change of 1.04 J/m², against a bar of 0.45 and 0.54 for predicting no change"}}, "known_limit": "Against measurements of liquid metals on crystals with a gap, this method's works of separation did worse than predicting no change. They are those of ideal, clean faces, and can be many times the measured ones, above all on diamond, SiC and nitrides.", "warnings": ["Cr₂AlC is taken to have no magnetic order, and so has no spin here, whether or not r²SCAN would give it a moment.", "Only those faces of CaNb₂O₆ that have small cells were tried, so it may have one of lower energy.", "Nothing tests how far the two crystals would react in time, or whether this interface could be grown. Other faces, endings or oxygen contents can give very different values."], "caution": "Some of these results are doubtful; see the notes after them.", "substrate": {"formula": "CaNb2O6", "space_group": "Pbcn", "lattice_lengths_A": [14.981, 5.737, 5.206], "face": "(100)", "cells_in_the_ending": 1, "outer_planes_before_relaxing": "Ca, O₄ at 1.4 Å, Nb₂ at 2.5 Å (the cut goes through a plane of Ca₂, and leaves it partly filled, with Ca)", "on_the_relaxed_bare_face": "each element's outermost atom lies at a depth of 0.0 Å for Ca, 0.8 Å for O and 2.0 Å for Nb", "hse06_gap_eV": 5.28, "r2scan_rvv10_gap_without_spin_orbit_coupling_eV": 4.18, "spin_orbit_coupling_included": true, "bare_ionisation_energy_eV": 4.62, "bare_electron_affinity_eV": -0.66}, "film": {"formula": "Cr2AlC", "space_group": "P6_3/mmc", "lattice_lengths_A": [2.824, 2.824, 12.603], "face": "(0001)", "cells_in_the_ending": 1, "outer_planes_before_relaxing": "Cr, C at 1.1 Å, Cr at 2.1 Å", "on_the_relaxed_bare_face": "each element's outermost atom lies at a depth of 0.0 Å for Cr, 1.0 Å for C and 4.2 Å for Al", "note": "The lattice lengths are the unstrained crystal's, and the bare levels the strained film's.", "bare_work_function_eV": 4.72}, "fit": "13 cells of Cr₂AlC(0001) on 3 of CaNb₂O₆(100), with [4-510] along [01-1], in 89.6 Å² and 266 atoms; the film is strained by +3.7% and −3.8% in the plane and −0.1% along its normal", "values": {"electron_barrier_eV": 4.11, "hole_barrier_eV": 1.18, "work_of_separation_J_per_m2": 0.41, "shortest_distance_across_A": 3.09, "interface_dipole_eV": 1.28}, "standard_errors": {}, "definitions": {"electron_barrier_eV": "The substrate's conduction edge less the Fermi level.", "hole_barrier_eV": "The Fermi level less the substrate's valence edge.", "work_of_separation_J_per_m2": "The energy to part the interface into two relaxed slabs, with the film still strained.", "shortest_distance_across_A": "The shortest distance between an atom of the substrate and one of the film.", "interface_dipole_eV": "How far joining raises the film's levels against the substrate's, from where a common vacuum level puts them."}, "search": ["the learned potential PET-MAD, with D3's dispersion, relaxed 32 placings of 2 pairs of endings, and has a work of separation of 0.37 J/m² for this one", "CaNb₂O₆ ends, before relaxing and in one cell of its face, in Ca, O₄ at 1.4 Å, Nb₂ at 2.5 Å (the cut goes through a plane of Ca₂, and leaves it partly filled, with Ca)", "Cr₂AlC ends, before relaxing and in one cell of its face, in Cr, C at 1.1 Å, Cr at 2.1 Å"], "other_endings": ["in the same DFT with Cr₂AlC ending in Al, Cr at 2.1 Å, which ranks 0.04 J/m² behind: electron barrier 4.28 eV, hole barrier 1.00 eV, dipole +0.95 eV and work of separation 0.33 J/m², with a bare work function of 4.57 eV for Cr₂AlC and Al–Ca nearest across (its joined cell's furthest atom, of Ca, moved 0.47 Å)"], "bonding": "shortest distance across 3.09 Å (Cr–Ca, the film's atom first); contacts within 1.17 times their covalent radii and 0.7 Å of both atoms' shortest: Cr–Ca 8.9 per nm² at 3.09–3.67 Å", "structure": {"cell_A": [[5.206, 5.737, 0.0], [-10.413, 5.737, 0.0], [0.0, 0.0, 50.4]], "symbols": "Ca O O O O Nb Nb O O O O Nb Nb O O O O Ca Ca O O O O Nb Nb O O O O Nb Nb O O O O Ca Ca O O O O Nb Nb O O O O Nb Nb O O O O Ca Ca O O O O Nb Nb O O O O Nb Nb O O O O Ca Ca O O O O Nb Nb O O O O Nb Nb O O O O Ca Ca O O O O Nb Nb O O O O Nb Nb O O O O Ca Ca O O O O Nb Nb O O O O Nb Nb O O O O Ca Ca O O O O Nb Nb O O O O Nb Nb O O O O Ca Ca O O O O Nb Nb O O O O Nb Nb O O O O Ca Al Cr C Cr Al Cr C Cr Al Cr C Cr Al Cr C Cr Al Cr C Cr Al Cr C Cr Al Cr C Cr Al Cr C Cr Al Cr C Cr Al Cr C Cr Al Cr C Cr Al Cr C Cr Al Cr C Cr Al Cr C Cr Al Cr C Cr Al Cr C Cr Al Cr C Cr Al Cr C Cr Al Cr C Cr Al Cr C Cr Al Cr C Cr Al Cr C Cr Al Cr C Cr Al Cr C Cr Al Cr C Cr Al Cr C Cr", "substrate_atoms": 162, "positions_from_the_learned_potential_A": [[-6.43, 4.19, 7.45], [-2.04, 8.07, 8.24], [-4.62, 9.19, 8.38], [-0.14, 6.04, 8.44], [-7.86, 5.35, 8.54], [-1.56, 6.85, 9.43], [-4.16, 10.45, 9.54], [-3.27, 6.57, 10.62], [-5.86, 4.96, 10.67], [-0.65, 7.83, 10.85], [-3.25, 9.41, 10.9], [-4.17, 7.54, 12.04], [-6.77, 3.94, 12.04], [-2.66, 8.22, 13.03], [-5.27, 3.26, 13.03], [-4.72, 6.28, 13.18], [-7.32, 5.2, 13.18], [-1.3, 7.02, 14.51], [-3.9, 10.19, 14.51], [-5.7, 5.2, 15.84], [-3.09, 6.28, 15.84], [-2.54, 8.99, 15.99], [-5.15, 8.22, 15.99], [-6.25, 3.94, 16.99], [-3.64, 7.53, 16.99], [-4.56, 9.4, 18.15], [-1.96, 7.81, 18.15], [-7.16, 4.95, 18.37], [-4.56, 6.53, 18.37], [-3.64, 10.4, 19.53], [-1.04, 6.81, 19.53], [-5.15, 11.08, 20.52], [-2.54, 6.13, 20.52], [-3.09, 9.15, 20.68], [-0.49, 8.06, 20.68], [-3.9, 7.32, 22.0], [-6.51, 4.16, 22.0], [-2.11, 8.06, 23.33], [-4.72, 9.15, 23.33], [-0.06, 6.13, 23.48], [-7.87, 5.35, 23.48], [-1.56, 6.8, 24.49], [-4.16, 10.39, 24.5], [-3.27, 6.51, 25.66], [-5.85, 4.93, 25.61], [-0.66, 7.75, 25.89], [-3.23, 9.38, 25.82], [-4.16, 7.47, 27.12], [-6.74, 3.89, 27.01], [-2.7, 8.29, 28.04], [-5.2, 3.28, 27.96], [-4.62, 6.26, 28.32], [-7.23, 5.16, 28.14], [-3.81, 10.16, 29.19], [-6.43, 9.92, 7.45], [-7.25, 8.07, 8.24], [0.58, 3.45, 8.38], [-5.35, 6.04, 8.44], [2.55, 5.35, 8.54], [-6.76, 6.85, 9.43], [1.05, 4.71, 9.54], [-8.48, 6.57, 10.62], [-5.86, 10.7, 10.67], [-5.86, 7.83, 10.85], [1.95, 3.67, 10.9], [1.04, 1.8, 12.04], [-6.77, 9.68, 12.04], [-7.87, 8.22, 13.03], [-5.27, 8.99, 13.03], [0.49, 0.54, 13.18], [3.09, 5.2, 13.18], [-6.51, 7.02, 14.51], [1.3, 4.45, 14.51], [-5.7, 10.93, 15.84], [-8.3, 6.28, 15.84], [2.66, 3.26, 15.99], [0.06, 2.48, 15.99], [-6.25, 9.68, 16.99], [1.56, 1.79, 16.99], [0.65, 3.66, 18.15], [-7.16, 7.81, 18.15], [3.25, 4.95, 18.37], [0.65, 0.79, 18.37], [1.56, 4.66, 19.53], [-6.25, 6.81, 19.53], [0.06, 5.35, 20.52], [-7.75, 6.13, 20.52], [2.11, 3.41, 20.68], [-5.7, 8.06, 20.68], [1.3, 1.58, 22.0], [-6.51, 9.89, 22.0], [-7.32, 8.06, 23.33], [0.49, 3.41, 23.33], [-5.27, 6.13, 23.48], [2.54, 5.35, 23.48], [-6.77, 6.8, 24.49], [1.04, 4.65, 24.5], [-8.47, 6.51, 25.65], [-5.85, 10.66, 25.61], [-5.86, 7.74, 25.9], [1.97, 3.64, 25.82], [1.05, 1.75, 27.09], [-6.74, 9.62, 27.02], [-7.92, 8.29, 28.04], [-5.21, 9.0, 27.97], [-9.83, 6.23, 28.23], [3.18, 5.14, 28.16], [1.39, 4.39, 29.19], [-1.23, 4.19, 7.45], [-2.04, 2.34, 8.24], [-4.62, 3.45, 8.38], [-0.14, 0.3, 8.44], [-2.66, 5.35, 8.54], [-1.56, 1.12, 9.43], [-4.16, 4.71, 9.54], [1.94, 6.57, 10.62], [-0.65, 4.96, 10.67], [-0.65, 2.09, 10.85], [-3.25, 3.67, 10.9], [1.04, 7.54, 12.04], [-1.56, 3.94, 12.04], [-2.66, 2.48, 13.03], [-0.06, 3.26, 13.03], [0.49, 6.28, 13.18], [-2.11, 5.2, 13.18], [-1.3, 1.29, 14.51], [-3.9, 4.45, 14.51], [-0.49, 5.2, 15.84], [2.11, 6.28, 15.84], [-2.54, 3.26, 15.99], [0.06, 8.22, 15.99], [-1.04, 3.94, 16.99], [1.56, 7.53, 16.99], [-4.56, 3.66, 18.15], [-1.96, 2.08, 18.15], [-1.96, 4.95, 18.37], [0.65, 6.53, 18.37], [-3.64, 4.66, 19.53], [-1.04, 1.07, 19.53], [-5.15, 5.35, 20.52], [2.66, 6.13, 20.52], [-3.09, 3.41, 20.68], [-0.49, 2.33, 20.68], [1.3, 7.32, 22.0], [-1.3, 4.16, 22.0], [-2.11, 2.33, 23.33], [-4.72, 3.41, 23.33], [-0.06, 0.39, 23.48], [-2.66, 5.35, 23.48], [-1.56, 1.06, 24.48], [-4.16, 4.65, 24.49], [1.95, 6.51, 25.66], [-0.65, 4.92, 25.61], [-0.66, 2.02, 25.89], [-3.24, 3.63, 25.81], [1.06, 7.48, 27.1], [-1.55, 3.88, 27.0], [-2.71, 2.55, 28.06], [-0.02, 3.27, 27.97], [0.59, 6.24, 28.26], [-2.05, 5.17, 28.09], [-3.79, 4.41, 29.21], [0.94, 3.99, 42.95], [-0.53, 4.58, 40.78], [-0.41, 2.96, 39.72], [0.9, 3.99, 38.64], [-0.6, 4.58, 36.54], [0.9, 4.0, 34.43], [-0.42, 2.97, 33.35], [-0.55, 4.57, 32.33], [3.75, 4.43, 42.95], [2.27, 5.02, 40.78], [2.39, 3.4, 39.72], [3.71, 4.43, 38.64], [2.21, 5.02, 36.54], [3.7, 4.44, 34.43], [2.38, 3.41, 33.35], [2.27, 5.02, 32.34], [-3.46, 5.76, 42.95], [-4.94, 6.35, 40.78], [-4.82, 4.73, 39.72], [-3.5, 5.75, 38.64], [-5.01, 6.34, 36.54], [-3.51, 5.76, 34.44], [-4.83, 4.73, 33.35], [-4.93, 6.34, 32.3], [-0.66, 6.2, 42.95], [-2.14, 6.79, 40.78], [-2.02, 5.17, 39.72], [-0.7, 6.19, 38.64], [-2.2, 6.79, 36.54], [-0.7, 6.2, 34.43], [-2.02, 5.18, 33.37], [-2.15, 6.78, 32.33], [2.15, 6.64, 42.95], [0.67, 7.23, 40.78], [0.79, 5.61, 39.72], [2.1, 6.64, 38.64], [0.61, 7.23, 36.54], [2.09, 6.64, 34.43], [0.77, 5.61, 33.33], [0.67, 7.24, 32.3], [-0.26, 1.34, 42.95], [-1.74, 1.94, 40.78], [3.59, 6.05, 39.72], [-0.3, 1.34, 38.64], [-1.8, 1.93, 36.54], [-0.31, 1.34, 34.43], [3.58, 6.06, 33.34], [-1.74, 1.96, 32.32], [-5.06, 7.96, 42.95], [-6.54, 8.55, 40.78], [-6.42, 6.93, 39.72], [-5.11, 7.96, 38.64], [-6.6, 8.55, 36.53], [-5.12, 7.96, 34.42], [-6.43, 6.94, 33.31], [-6.54, 8.58, 32.31], [-2.26, 8.4, 42.95], [-3.74, 9.0, 40.78], [-3.62, 7.37, 39.72], [-2.3, 8.4, 38.64], [-3.8, 8.99, 36.53], [-2.3, 8.4, 34.43], [-3.63, 7.38, 33.35], [-3.74, 9.01, 32.34], [-4.66, 3.11, 42.95], [-6.14, 3.7, 40.78], [-0.82, 7.81, 39.72], [-4.7, 3.11, 38.64], [-6.2, 3.7, 36.53], [-4.72, 3.1, 34.43], [-0.82, 7.82, 33.32], [-6.14, 3.71, 32.31], [-1.86, 3.55, 42.95], [-3.34, 4.14, 40.78], [-3.22, 2.52, 39.72], [-1.9, 3.55, 38.64], [-3.4, 4.14, 36.54], [-1.91, 3.55, 34.44], [-3.23, 2.52, 33.34], [-3.33, 4.15, 32.36], [-3.86, 10.61, 42.95], [-5.34, 11.2, 40.78], [-5.22, 9.58, 39.72], [-3.9, 10.61, 38.64], [-5.4, 11.2, 36.54], [-3.9, 10.62, 34.43], [-5.22, 9.59, 33.35], [-5.34, 11.2, 32.32], [-6.26, 5.31, 42.95], [-7.74, 5.91, 40.78], [-7.62, 4.28, 39.72], [-6.31, 5.31, 38.64], [-7.8, 5.9, 36.53], [-6.31, 5.32, 34.42], [-7.63, 4.29, 33.34], [-7.76, 5.91, 32.32], [-7.87, 7.52, 42.95], [1.07, 2.38, 40.78], [-9.23, 6.49, 39.72], [-7.91, 7.52, 38.64], [1.01, 2.37, 36.53], [-7.9, 7.52, 34.42], [-9.23, 6.5, 33.34], [1.06, 2.39, 32.34]], "relaxed_positions_A": [[-6.43, 4.19, 7.45], [-2.04, 8.07, 8.24], [-4.62, 9.19, 8.38], [-0.14, 6.04, 8.44], [-7.86, 5.35, 8.54], [-1.56, 6.85, 9.43], [-4.16, 10.45, 9.54], [-3.27, 6.57, 10.62], [-5.86, 4.96, 10.67], [-0.65, 7.83, 10.85], [-3.25, 9.41, 10.9], [-4.17, 7.54, 12.04], [-6.77, 3.94, 12.04], [-2.66, 8.22, 13.03], [-5.27, 3.26, 13.03], [-4.72, 6.28, 13.18], [-7.32, 5.2, 13.18], [-1.3, 7.02, 14.51], [-3.9, 10.19, 14.51], [-5.7, 5.2, 15.84], [-3.09, 6.28, 15.84], [-2.54, 8.99, 15.99], [-5.15, 8.22, 15.99], [-6.25, 3.94, 16.99], [-3.64, 7.53, 16.99], [-4.56, 9.4, 18.15], [-1.96, 7.81, 18.15], [-7.16, 4.95, 18.37], [-4.56, 6.53, 18.37], [-3.64, 10.4, 19.53], [-1.04, 6.81, 19.53], [-5.15, 11.08, 20.52], [-2.54, 6.13, 20.52], [-3.09, 9.15, 20.68], [-0.49, 8.06, 20.68], [-3.9, 7.32, 22.0], [-6.51, 4.16, 22.0], [-2.11, 8.06, 23.33], [-4.72, 9.15, 23.33], [-0.06, 6.13, 23.48], [-7.87, 5.35, 23.48], [-1.57, 6.81, 24.48], [-4.17, 10.4, 24.47], [-3.26, 6.52, 25.68], [-5.85, 4.93, 25.62], [-0.66, 7.77, 25.89], [-3.26, 9.38, 25.85], [-4.17, 7.48, 27.11], [-6.76, 3.89, 26.98], [-2.74, 8.31, 28.08], [-5.26, 3.25, 27.99], [-4.67, 6.3, 28.35], [-7.22, 5.18, 28.13], [-3.83, 10.17, 29.03], [-6.43, 9.92, 7.45], [-7.25, 8.07, 8.24], [0.58, 3.45, 8.38], [-5.35, 6.04, 8.44], [2.55, 5.35, 8.54], [-6.76, 6.85, 9.43], [1.05, 4.71, 9.54], [-8.48, 6.57, 10.62], [-5.86, 10.7, 10.67], [-5.86, 7.83, 10.85], [1.95, 3.67, 10.9], [1.04, 1.8, 12.04], [-6.77, 9.68, 12.04], [-7.87, 8.22, 13.03], [-5.27, 8.99, 13.03], [0.49, 0.54, 13.18], [3.09, 5.2, 13.18], [-6.51, 7.02, 14.51], [1.3, 4.45, 14.51], [-5.7, 10.93, 15.84], [-8.3, 6.28, 15.84], [2.66, 3.26, 15.99], [0.06, 2.48, 15.99], [-6.25, 9.68, 16.99], [1.56, 1.79, 16.99], [0.65, 3.66, 18.15], [-7.16, 7.81, 18.15], [3.25, 4.95, 18.37], [0.65, 0.79, 18.37], [1.56, 4.66, 19.53], [-6.25, 6.81, 19.53], [0.06, 5.35, 20.52], [-7.75, 6.13, 20.52], [2.11, 3.41, 20.68], [-5.7, 8.06, 20.68], [1.3, 1.58, 22.0], [-6.51, 9.89, 22.0], [-7.32, 8.06, 23.33], [0.49, 3.41, 23.33], [-5.27, 6.13, 23.48], [2.54, 5.35, 23.48], [-6.78, 6.8, 24.48], [1.04, 4.66, 24.47], [-8.46, 6.52, 25.68], [-5.85, 10.67, 25.62], [-5.86, 7.77, 25.89], [1.95, 3.64, 25.85], [1.03, 1.75, 27.09], [-6.76, 9.63, 26.98], [-7.95, 8.3, 28.08], [-5.27, 8.98, 27.99], [-9.89, 6.29, 28.31], [3.19, 5.17, 28.12], [1.37, 4.44, 29.04], [-1.23, 4.19, 7.45], [-2.04, 2.34, 8.24], [-4.62, 3.45, 8.38], [-0.14, 0.3, 8.44], [-2.66, 5.35, 8.54], [-1.56, 1.12, 9.43], [-4.16, 4.71, 9.54], [1.94, 6.57, 10.62], [-0.65, 4.96, 10.67], [-0.65, 2.09, 10.85], [-3.25, 3.67, 10.9], [1.04, 7.54, 12.04], [-1.56, 3.94, 12.04], [-2.66, 2.48, 13.03], [-0.06, 3.26, 13.03], [0.49, 6.28, 13.18], [-2.11, 5.2, 13.18], [-1.3, 1.29, 14.51], [-3.9, 4.45, 14.51], [-0.49, 5.2, 15.84], [2.11, 6.28, 15.84], [-2.54, 3.26, 15.99], [0.06, 8.22, 15.99], [-1.04, 3.94, 16.99], [1.56, 7.53, 16.99], [-4.56, 3.66, 18.15], [-1.96, 2.08, 18.15], [-1.96, 4.95, 18.37], [0.65, 6.53, 18.37], [-3.64, 4.66, 19.53], [-1.04, 1.07, 19.53], [-5.15, 5.35, 20.52], [2.66, 6.13, 20.52], [-3.09, 3.41, 20.68], [-0.49, 2.33, 20.68], [1.3, 7.32, 22.0], [-1.3, 4.16, 22.0], [-2.11, 2.33, 23.33], [-4.72, 3.41, 23.33], [-0.06, 0.39, 23.48], [-2.66, 5.35, 23.48], [-1.57, 1.07, 24.48], [-4.17, 4.66, 24.47], [1.95, 6.52, 25.68], [-0.64, 4.93, 25.62], [-0.65, 2.04, 25.88], [-3.26, 3.65, 25.85], [1.04, 7.49, 27.1], [-1.56, 3.89, 26.97], [-2.74, 2.57, 28.07], [-0.06, 3.25, 27.98], [0.53, 6.31, 28.33], [-2.01, 5.18, 28.11], [-3.82, 4.43, 29.05], [0.97, 3.98, 42.58], [-0.51, 4.57, 40.41], [-0.39, 2.95, 39.35], [0.93, 3.98, 38.27], [-0.59, 4.57, 36.2], [0.94, 3.98, 34.12], [-0.4, 2.95, 33.02], [-0.53, 4.56, 32.02], [3.77, 4.42, 42.58], [2.29, 5.01, 40.41], [2.41, 3.39, 39.35], [3.73, 4.42, 38.27], [2.22, 5.0, 36.2], [3.75, 4.43, 34.12], [2.41, 3.38, 33.03], [2.3, 5.01, 32.05], [-3.44, 5.74, 42.58], [-4.91, 6.34, 40.41], [-4.8, 4.71, 39.35], [-3.48, 5.74, 38.27], [-5.0, 6.33, 36.2], [-3.47, 5.76, 34.13], [-4.81, 4.72, 33.03], [-4.91, 6.32, 31.99], [-0.63, 6.19, 42.58], [-2.11, 6.78, 40.41], [-1.99, 5.16, 39.35], [-0.68, 6.18, 38.27], [-2.19, 6.77, 36.2], [-0.66, 6.2, 34.11], [-1.99, 5.17, 33.05], [-2.13, 6.76, 32.0], [2.17, 6.63, 42.58], [0.69, 7.22, 40.41], [0.81, 5.6, 39.35], [2.13, 6.62, 38.27], [0.61, 7.21, 36.2], [2.14, 6.63, 34.12], [0.8, 5.6, 33.02], [0.69, 7.21, 31.99], [-0.23, 1.33, 42.58], [-1.71, 1.92, 40.41], [3.61, 6.04, 39.35], [-0.28, 1.33, 38.27], [-1.79, 1.91, 36.2], [-0.26, 1.34, 34.12], [3.62, 6.06, 33.03], [-1.73, 1.93, 32.01], [-5.04, 7.95, 42.58], [-6.52, 8.54, 40.41], [-6.4, 6.92, 39.35], [-5.08, 7.95, 38.27], [-6.6, 8.53, 36.19], [-5.07, 7.95, 34.11], [-6.4, 6.93, 32.99], [-6.52, 8.56, 32.0], [-2.23, 8.39, 42.58], [-3.71, 8.98, 40.41], [-3.59, 7.36, 39.35], [-2.28, 8.39, 38.27], [-3.79, 8.97, 36.19], [-2.26, 8.39, 34.12], [-3.6, 7.35, 33.02], [-3.71, 8.99, 32.05], [-4.64, 3.1, 42.58], [-6.12, 3.69, 40.41], [-0.79, 7.8, 39.35], [-4.68, 3.09, 38.27], [-6.2, 3.68, 36.19], [-4.68, 3.09, 34.12], [-0.8, 7.8, 32.99], [-6.12, 3.69, 32.0], [-1.83, 3.54, 42.58], [-3.31, 4.13, 40.41], [-3.19, 2.51, 39.35], [-1.88, 3.54, 38.27], [-3.39, 4.12, 36.2], [-1.86, 3.54, 34.13], [-3.21, 2.49, 33.04], [-3.3, 4.13, 32.08], [-3.84, 10.6, 42.58], [-5.32, 11.19, 40.41], [-5.2, 9.57, 39.35], [-3.88, 10.6, 38.27], [-5.39, 11.18, 36.2], [-3.86, 10.61, 34.12], [-5.2, 9.57, 33.03], [-5.33, 11.18, 32.01], [-6.24, 5.3, 42.58], [-7.72, 5.9, 40.41], [-7.6, 4.27, 39.35], [-6.28, 5.3, 38.27], [-7.79, 5.89, 36.2], [-6.27, 5.32, 34.11], [-7.6, 4.28, 33.03], [-7.73, 5.88, 32.0], [-7.84, 7.51, 42.58], [1.09, 2.37, 40.41], [-9.2, 6.48, 39.35], [-7.88, 7.51, 38.27], [1.02, 2.36, 36.19], [-7.86, 7.51, 34.11], [-9.21, 6.48, 33.01], [1.09, 2.37, 32.01]], "largest_force_eV_per_A": 0.049}, "notes_on_the_results": {"warnings": ["CaNb₂O₆'s bare levels, and so the dipole, are those of its partly filled plane, and may be far from a real surface's. So may the line-up, where the crystals hardly bond."]}, "run_times": ["structure search with the learned potential PET-MAD and D3 (266 atoms): 507 s on 16 vCPUs (AMD EPYC).", "r²SCAN+rVV10 potentials and edges of a bulk crystal in our DFT code (36 atoms): 12 s on 16 vCPUs (AMD EPYC).", "HSE06 band edges of a bulk crystal in our DFT code (36 atoms): 21 s on 60 vCPUs (AMD EPYC).", "r²SCAN+rVV10 relaxation of a slab in our DFT code, 5 runs (104 to 266 atoms): 48 to 3,121 s each on 16 vCPUs (Intel Xeon).", "r²SCAN+rVV10 single point of a slab in our DFT code, 2 runs (266 atoms): 335 to 509 s each on 60 vCPUs (AMD EPYC, Intel Xeon).", "r²SCAN+rVV10 single point of a slab in our DFT code, 3 runs (104 to 162 atoms): 57 to 420 s each on 16 vCPUs (Intel Xeon)."]}